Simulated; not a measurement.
{"material": "amorphous Si₆₄Al₂₈Ti₈ oxynitride with 12% N", "family": "silicate, aluminate and oxynitride glasses", "design": {"Al": 28, "Mg": 0, "Sr": 0, "La": 0, "Y": 0, "Sc": 0, "Ta": 0, "Ti": 8, "nitrogen": 12}, "nominal_atomic_percent": {"Si": 23.23, "Al": 10.16, "Ti": 2.9, "O": 56.05, "N": 7.64}, "method": "One small cell of this glass, which a learned potential quenched from the melt. r²SCAN in the DFT code relaxed the atoms without spin, in a cell whose volume the potential had set, and HSE06 was run on the result. A gap lies between a cell's highest filled and lowest empty levels at Γ, so tail and defect states count. The formation energy is from the elements' crystals and O₂ and N₂ molecules, with no correction. The quench is many orders of magnitude faster than any real melt's, and the glass has no hydrogen or pores, so a deposited film may be denser or lighter. This composition may crystallise, unmix or lose nitrogen when it is really melted.", "check_against_measurements": "None of these values has been checked against measurements.", "atoms_in_the_cell": {"Al": 8, "N": 6, "O": 45, "Si": 19, "Ti": 2}, "shows_crystalline_order": false, "formation_energy_ev_per_atom": -2.707, "r2scan_gap_ev": 1.876, "hse06_gap_ev": 3.033, "relaxation": {"converged": true, "steps": 17, "energy_change_ev": -0.189, "largest_force_left_ev_per_angstrom": 0.036}, "structure_from_the_learned_potential": {"cubic_cell_side_angstrom": 10.276, "positions_angstrom": {"Al": [[1.851, 3.015, 1.818], [5.537, 4.849, 5.929], [8.206, 6.246, 9.534], [2.098, 2.34, 7.693], [6.089, 0.988, 0.464], [4.215, 7.338, 5.32], [3.617, 5.638, 0.411], [2.288, 7.312, 2.214]], "N": [[9.652, 5.113, 9.52], [5.399, 5.263, 1.153], [6.025, 7.967, 1.623], [0.847, 8.557, 5.414], [1.953, 3.708, 3.572], [7.063, 6.604, 3.368]], "O": [[0.6, 6.667, 1.92], [8.627, 2.618, 9.488], [3.096, 5.746, 2.347], [3.598, 8.591, 6.457], [8.087, 1.561, 4.211], [5.668, 2.551, 0.864], [7.992, 6.037, 0.992], [5.344, 8.341, 4.442], [10.052, 0.672, 5.746], [7.153, 4.796, 5.303], [4.747, 0.807, 6.573], [9.907, 3.247, 5.217], [9.247, 7.752, 9.472], [1.692, 1.309, 1.612], [9.035, 6.725, 5.278], [4.117, 5.43, 4.84], [5.418, 3.388, 6.839], [1.96, 5.956, 10.035], [2.074, 0.477, 6.963], [0.236, 9.739, 0.302], [9.736, 0.342, 2.677], [9.057, 4.933, 3.28], [0.27, 3.589, 1.045], [4.245, 5.571, 9.024], [1.53, 9.12, 2.59], [1.054, 5.587, 5.096], [1.974, 3.346, 6.302], [5.245, 7.953, 9.209], [6.282, 1.56, 8.698], [7.588, 9.342, 3.545], [5.158, 6.468, 6.73], [4.605, 3.612, 3.116], [2.895, 0.001, 4.639], [3.438, 7.727, 0.869], [0.591, 6.705, 7.328], [4.871, 10.064, 0.385], [2.851, 7.647, 3.962], [7.41, 0.756, 1.574], [3.264, 3.709, 0.904], [8.2, 1.935, 6.909], [8.33, 0.073, 8.995], [0.176, 9.393, 7.952], [6.898, 6.065, 8.51], [3.645, 2.195, 8.429], [0.848, 2.719, 8.826]], "Si": [[10.022, 3.462, 9.704], [0.312, 6.882, 5.74], [4.862, 8.467, 0.46], [4.853, 3.705, 1.489], [7.93, 1.582, 8.455], [0.664, 9.875, 6.515], [9.031, 1.911, 5.486], [8.08, 5.715, 4.381], [9.587, 9.365, 9.306], [1.133, 3.926, 5.058], [5.347, 6.523, 8.395], [1.989, 8.995, 4.208], [0.722, 0.068, 1.743], [8.142, 0.478, 2.962], [5.013, 2.072, 7.631], [3.401, 4.652, 3.54], [6.526, 6.306, 1.76], [3.496, 10.155, 6.188], [6.454, 8.208, 3.316]], "Ti": [[9.759, 5.343, 1.677], [0.609, 6.484, 9.104]]}}, "structure_relaxed_by_dft": {"cubic_cell_side_angstrom": 10.276, "positions_angstrom": {"Al": [[1.842, 3.01, 1.863], [5.56, 4.824, 5.856], [8.247, 6.312, 9.518], [2.104, 2.338, 7.7], [6.145, 0.925, 0.498], [4.218, 7.314, 5.334], [3.697, 5.394, 0.288], [2.349, 7.333, 2.127]], "N": [[9.724, 5.197, 9.57], [5.43, 5.165, 1.159], [5.972, 7.911, 1.601], [0.811, 8.552, 5.485], [1.918, 3.804, 3.571], [7.04, 6.597, 3.372]], "O": [[0.677, 6.716, 1.481], [8.609, 2.746, 9.463], [3.122, 5.751, 2.266], [3.579, 8.55, 6.462], [8.058, 1.54, 4.224], [5.713, 2.443, 1.028], [8.005, 6.014, 0.991], [5.259, 8.333, 4.382], [10.085, 0.74, 5.759], [7.187, 4.756, 5.24], [4.702, 0.787, 6.573], [9.874, 3.276, 5.15], [9.15, 7.866, 9.537], [1.664, 1.303, 1.698], [9.0, 6.724, 5.397], [4.109, 5.466, 4.812], [5.383, 3.355, 6.729], [2.113, 5.729, 9.78], [2.076, 0.453, 7.002], [0.172, 9.831, 0.333], [9.74, 0.307, 2.788], [9.169, 5.136, 3.277], [0.275, 3.607, 1.041], [4.415, 5.395, 8.952], [1.485, 9.081, 2.598], [1.037, 5.594, 5.299], [1.95, 3.276, 6.274], [5.264, 7.859, 9.177], [6.269, 1.66, 8.668], [7.526, 9.323, 3.578], [5.223, 6.439, 6.69], [4.578, 3.614, 3.191], [2.818, 10.23, 4.651], [3.374, 7.831, 0.762], [0.524, 6.825, 7.511], [4.937, 10.032, 0.29], [2.77, 7.591, 3.944], [7.488, 0.664, 1.562], [3.315, 3.617, 0.945], [8.22, 2.0, 6.903], [8.267, 0.196, 9.062], [0.087, 9.52, 7.994], [6.988, 6.046, 8.459], [3.652, 2.243, 8.435], [0.84, 2.725, 8.822]], "Si": [[10.046, 3.513, 9.69], [0.266, 6.888, 5.913], [4.86, 8.436, 0.391], [4.9, 3.629, 1.592], [7.91, 1.688, 8.446], [0.641, 9.91, 6.55], [9.023, 1.937, 5.468], [8.093, 5.772, 4.401], [9.499, 9.443, 9.351], [1.11, 3.945, 5.078], [5.429, 6.45, 8.352], [1.93, 8.936, 4.227], [0.688, 0.064, 1.793], [8.134, 0.426, 3.002], [4.988, 2.081, 7.586], [3.386, 4.706, 3.518], [6.513, 6.269, 1.761], [3.465, 10.114, 6.185], [6.403, 8.188, 3.291]], "Ti": [[9.766, 5.379, 1.613], [0.72, 6.568, 9.315]]}}, "run_times": ["a learned potential's quench at 7 K/ps in LAMMPS, 4 melts to a run, 4 runs (397 to 402 atoms): 3,703 to 4,072 s each on 4 vCPUs (AMD EPYC).", "a learned potential's quench of 6 small cells in LAMMPS (80 atoms): 193 s on 4 vCPUs (AMD EPYC).", "r²SCAN relaxation, 6 runs (77 to 80 atoms): 20 to 100 s each on 16 vCPUs (AMD EPYC, Intel Xeon).", "r²SCAN single point, 6 runs (77 to 80 atoms): 5 to 13 s each on 16 vCPUs (AMD EPYC, Intel Xeon).", "HSE06 single point, 6 runs (77 to 80 atoms): 12 to 29 s each on 16 vCPUs (AMD EPYC, Intel Xeon)."]}